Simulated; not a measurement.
{"series": "On δ-ZnCl₂(100), one Zn atom takes one CO after another", "what_changes": "their number", "about": "These values are gathered from the members' own records, and the series may have further members that aren't given here. A pair of members is compared in the methods that have both. The methods disagree on it if two put it in opposite orders, each by more than any stated margin, and it's otherwise too close to tell if one is within that margin. Signs are counted likewise. A percentage is null where the mean size is within the margin. Agreement between methods doesn't show that they're right.", "quantities": [{"quantity": "the energy of the whole removal from this site, in eV", "methods_and_checks": ["A model of a step in thermal atomic layer etching. Materials and reagents are varied systematically, so this pair needn't be a known or workable etch. Each value is the energy of its equation's right side less the left, so a large positive one is a very unfavourable step. What isn't in square brackets is a gas. Each gas is the one written molecule, though some would condense or form dimers, as those of Al and Ga do strongly. Plane-wave PAW DFT, with no zero-point terms. Learned potentials proposed the structures, r²SCAN+rVV10 converged them, and any other method is a single point on those. RPBE has no dispersion term, so can put a state that dispersion binds, as it does a large adsorbed molecule, far too high. This sort of step hasn't been checked against measurements on surfaces. With two or more ligands on the atom, one search alone can miss a far lower form. "], "members": [{"member": "1", "note": "[surface] + CO → [vacancy] + ZnCl₂(CO). In r²SCAN+rVV10 the vacancy can heal by 0.8 eV.", "r²SCAN+rVV10": 2.36, "HSE06-D3(BJ)": 2.43, "rev-vdW-DF2": 2.09, "RPBE": 1.16, "ωB97M-V": 2.37}, {"member": "2", "note": "[surface] + 2 CO → [vacancy] + ZnCl₂(CO)₂. In r²SCAN+rVV10 the vacancy can heal by 0.8 eV.", "r²SCAN+rVV10": 2.05, "HSE06-D3(BJ)": 2.23, "rev-vdW-DF2": 1.9, "RPBE": 1.15, "ωB97M-V": 2.25}], "agreement": {"margin": 0.03, "all methods but RPBE": {"on_each_member's_sign": {"agree": 2, "disagree": 0}, "on_each_pair's_order": {"agree": 1, "disagree": 0}}, "all methods": {"on_each_member's_sign": {"agree": 2, "disagree": 0}, "on_each_pair's_order": {"agree": 0, "disagree": 0, "too_close_to_tell": 1}}, "HSE06-D3(BJ) against r²SCAN+rVV10": {"on_each_member's_sign": {"agree": 2, "disagree": 0}, "on_each_pair's_order": {"agree": 1, "disagree": 0}, "mean_difference": 0.125, "mean_absolute_difference_as_percent_of_the_mean_size": 5.7, "mean_absolute_difference_in_changes_between_members_as_percent_of_their_mean_size": 35.5}, "rev-vdW-DF2 against r²SCAN+rVV10": {"on_each_member's_sign": {"agree": 2, "disagree": 0}, "on_each_pair's_order": {"agree": 1, "disagree": 0}, "mean_difference": -0.21, "mean_absolute_difference_as_percent_of_the_mean_size": 9.5, "mean_absolute_difference_in_changes_between_members_as_percent_of_their_mean_size": 38.7}, "ωB97M-V against r²SCAN+rVV10": {"on_each_member's_sign": {"agree": 2, "disagree": 0}, "on_each_pair's_order": {"agree": 1, "disagree": 0}, "mean_difference": 0.105, "mean_absolute_difference_as_percent_of_the_mean_size": 4.8, "mean_absolute_difference_in_changes_between_members_as_percent_of_their_mean_size": 61.3}, "RPBE against r²SCAN+rVV10": {"on_each_member's_sign": {"agree": 2, "disagree": 0}, "on_each_pair's_order": {"agree": 0, "disagree": 0, "too_close_to_tell": 1}, "mean_difference": -1.05, "mean_absolute_difference_as_percent_of_the_mean_size": 47.6, "mean_absolute_difference_in_changes_between_members_as_percent_of_their_mean_size": 96.8}}}, {"quantity": "the energy of the whole removal from the bulk crystal, in eV", "methods_and_checks": ["A model of a step in thermal atomic layer etching. Materials and reagents are varied systematically, so this pair needn't be a known or workable etch. Each value is the energy of its equation's right side less the left, so a large positive one is a very unfavourable step. What isn't in square brackets is a gas. Each gas is the one written molecule, though some would condense or form dimers, as those of Al and Ga do strongly. Plane-wave PAW DFT, with no zero-point terms. Learned potentials proposed the structures, r²SCAN+rVV10 converged them, and any other method is a single point on those. RPBE has no dispersion term, so can put a state that dispersion binds, as it does a large adsorbed molecule, far too high. This sort of step hasn't been checked against measurements on surfaces. With two or more ligands on the atom, one search alone can miss a far lower form. "], "members": [{"member": "1", "note": "[Zn's share of the crystal] + CO → ZnCl₂(CO).", "r²SCAN+rVV10": 1.39, "HSE06-D3(BJ)": 1.43, "rev-vdW-DF2": 1.18, "RPBE": 0.43, "ωB97M-V": 1.42}, {"member": "2", "note": "[Zn's share of the crystal] + 2 CO → ZnCl₂(CO)₂.", "r²SCAN+rVV10": 1.08, "HSE06-D3(BJ)": 1.23, "rev-vdW-DF2": 0.98, "RPBE": 0.42, "ωB97M-V": 1.29}], "agreement": {"margin": 0.03, "all methods but RPBE": {"on_each_member's_sign": {"agree": 2, "disagree": 0}, "on_each_pair's_order": {"agree": 1, "disagree": 0}}, "all methods": {"on_each_member's_sign": {"agree": 2, "disagree": 0}, "on_each_pair's_order": {"agree": 0, "disagree": 0, "too_close_to_tell": 1}}, "HSE06-D3(BJ) against r²SCAN+rVV10": {"on_each_member's_sign": {"agree": 2, "disagree": 0}, "on_each_pair's_order": {"agree": 1, "disagree": 0}, "mean_difference": 0.095, "mean_absolute_difference_as_percent_of_the_mean_size": 7.7, "mean_absolute_difference_in_changes_between_members_as_percent_of_their_mean_size": 35.5}, "rev-vdW-DF2 against r²SCAN+rVV10": {"on_each_member's_sign": {"agree": 2, "disagree": 0}, "on_each_pair's_order": {"agree": 1, "disagree": 0}, "mean_difference": -0.155, "mean_absolute_difference_as_percent_of_the_mean_size": 12.6, "mean_absolute_difference_in_changes_between_members_as_percent_of_their_mean_size": 35.5}, "ωB97M-V against r²SCAN+rVV10": {"on_each_member's_sign": {"agree": 2, "disagree": 0}, "on_each_pair's_order": {"agree": 1, "disagree": 0}, "mean_difference": 0.12, "mean_absolute_difference_as_percent_of_the_mean_size": 9.7, "mean_absolute_difference_in_changes_between_members_as_percent_of_their_mean_size": 58.1}, "RPBE against r²SCAN+rVV10": {"on_each_member's_sign": {"agree": 2, "disagree": 0}, "on_each_pair's_order": {"agree": 0, "disagree": 0, "too_close_to_tell": 1}, "mean_difference": -0.81, "mean_absolute_difference_as_percent_of_the_mean_size": 65.6, "mean_absolute_difference_in_changes_between_members_as_percent_of_their_mean_size": 96.8}}}]}